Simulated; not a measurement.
{"formula": "CsLiUTe3", "space_group": "Cmcm", "property": "Bader charges", "method": {"name": "r²SCAN+rVV10, with Bader's analysis of the density", "program": "our DFT code", "known_error": "In our tests on over 100 crystals, our DFT code's and VASP's mean charges of an element differed by 0.01 e in the median, and by about 0.3 e at most, in perchlorates, where our DFT code's match a calculation with all the electrons."}, "notes": ["Sites are numbered by element in the order of the structure's list, and are given only where an element's atoms differ by 0.05 e or more.", "A Bader charge is not an oxidation state: in a salt it's usually smaller, and in an alloy it also counts how the atoms share the space.", "Our own script averages the atoms' charges, and gives any maximum of the density on a bond between two like atoms of a non-metal or metalloid to those atoms.", "The values leave out spin–orbit coupling.", "The remaining notes are on the crystal's structure and ground state.", "A partly filled 5f shell has several states in r²SCAN, and a calculation can end in one that is up to 0.1 eV per atom above the lowest, with another gap and another ranking of the magnetic orders.", "The ground state's moments on uranium are the spins alone, without the orbital moments that spin–orbit coupling brings. The real moments on uranium, and their order, may be quite different, or they may vanish.", "With spin–orbit coupling a gap in r²SCAN+rVV10 is usually too narrow, so it needn't be nearer the real one than the gap without.", "r²SCAN+rVV10 can choose the wrong magnetic order, or give one to a crystal that really has none."], "caution": "The crystal's structure or ground state is in some doubt; see the notes after the results.", "structure": {"cell": {"a": 4.556, "b": 16.108, "c": 11.783}, "sites": [["Cs", "4c", 0, 0.2571, 0.25], ["Li", "4c", 0, 0.5404, 0.25], ["U", "4a", 0, 0, 0], ["Te", "4c", 0, 0.9463, 0.25], ["Te", "8f", 0, 0.3757, 0.5465]], "relaxed_in": "r²SCAN+rVV10", "starting_structure": "a guess, made by putting other elements into another crystal's structure, and relaxing or resizing it with learned potentials"}, "values": {"mean_charges_e": {"Cs": 0.78, "Li": 0.87, "U": 1.78, "Te": -1.14}, "charges_of_unlike_sites_e": {"Te1": -1.21, "Te2": -1.11}, "mean_basin_volumes_Å3": {"Cs": 39.3, "Li": 3.8, "U": 23.2, "Te": 50.0}}, "ground_state": {"method": "r²SCAN+rVV10", "program": "our DFT code", "energy_above_hull_meV_per_atom": 0, "magnetic_order": "ferromagnetic", "kind_of_order_is_decided_in_this_method": false}, "notes_on_the_results": {"notes": ["The remaining notes are on the crystal's structure and ground state.", "The magnetic order is undecided, since an order that lay near or below parallel spins in rougher runs has no final run on this structure.", "The gap depends on the magnetic order: on the k-points of the final runs in r²SCAN+rVV10, an order with opposed spins at +6.0 meV per U has a gap about 0.4 eV wider than the given order's. Relaxing the crystal in its magnetic order failed or led to another order, so its structure is not its own minimum.", "A distortion to a lower symmetry shifts atoms by up to 0.01 Å, which is averaged out in the structure that is given.", "In r²SCAN+rVV10, a gap as narrow as this crystal's is often half the real one, or less."]}, "run_times": {"this_property": ["Our DFT code, r²SCAN+rVV10 single point with Bader charges (24 atoms, 144 k-points, spin-polarised): 13 min on 16 vCPUs (Intel Xeon)."]}}